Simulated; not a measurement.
{"formula": "La2ONAt", "space_group": "C2/m", "property": "Bader charges", "method": {"name": "r²SCAN+rVV10, with Bader's analysis of the density", "program": "our DFT code", "known_error": "In our tests on over 100 crystals, our DFT code's and VASP's mean charges of an element differed by 0.01 e in the median, and by about 0.3 e at most, in perchlorates, where our DFT code's match a calculation with all the electrons."}, "notes": ["Sites are numbered by element in the order of the structure's list, and are given only where an element's atoms differ by 0.05 e or more.", "A Bader charge is not an oxidation state: in a salt it's usually smaller, and in an alloy it also counts how the atoms share the space.", "Our own script averages the atoms' charges, and gives any maximum of the density on a bond between two like atoms of a non-metal or metalloid to those atoms.", "The values leave out spin–orbit coupling.", "The remaining notes are on the crystal's structure and ground state.", "Nearly all the compounds of At from which the hull is built are copies of like elements' compounds, so a missing competing phase is likelier than usual.", "Spin–orbit coupling, left out unless a result names it, is strong in At. In our r²SCAN tests it raised four astatides' formation energies by 0.2 eV per At atom, lowered KAtF₄'s by as much, and narrowed the astatides' gaps by up to 0.9 eV.", "The gap in r²SCAN+rVV10 is typically 20 to 30% too narrow, by our tests."], "structure": {"cell": {"a": 13.372, "b": 4.116, "c": 10.217, "beta": 118.44}, "sites": [["La", "4i", 0.0214, 0, 0.2781], ["La", "4i", 0.3482, 0, 0.9507], ["O", "4i", 0.1531, 0, 0.9344], ["N", "4i", 0.4659, 0, 0.8258], ["At", "4i", 0.3282, 0, 0.3752]], "relaxed_in": "r²SCAN+rVV10", "starting_structure": "a guess, made by putting other elements into another crystal's structure, with its cell estimated from like compounds, by learned potentials and a fit to DFT's volumes"}, "values": {"mean_charges_e": {"La": 1.9, "O": -1.36, "N": -1.72, "At": -0.73}, "charges_of_unlike_sites_e": {"La1": 1.85, "La2": 1.95}, "mean_basin_volumes_Å3": {"La": 21.6, "O": 14.6, "N": 18.4, "At": 47.5}}, "ground_state": {"method": "r²SCAN+rVV10", "program": "our DFT code", "energy_above_hull_meV_per_atom": 0, "magnetic_order": "none"}, "run_times": {"this_property": ["Our DFT code, r²SCAN+rVV10 single point with Bader charges (10 atoms, 144 k-points): 68 s on 4 vCPUs (Intel Xeon)."]}}